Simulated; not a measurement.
{"property": "energy of slip along a plane", "host": "Os", "host_structure": "hcp", "slip": "slip by 1/3[2 -1 -1 0] on (0 0 0 1)", "series": ["The slip by 1/3[2 -1 -1 0] on (0 0 0 1) in hcp crystals", "Slip in hcp Os"], "definition": "It's the generalised stacking-fault energy: the excess over the perfect crystal, for each unit of area, as the crystal above a plane slips on that below. Its highest value is the unstable fault energy, and isn't a dislocation's Peierls barrier. On the straight path the atoms and the cell relax only along the normal. Its second half mirrors its first. On the free path they also relax sideways, at right angles to the vector. No atom relaxes along the vector, and the plane keeps its smallest cell, so a lower route may exist.", "method": "r²SCAN, with plane waves and PAW, in a leaning periodic cell of 10 atoms with no vacuum, and one slip plane in its 22 Å. The learned potential PET-MAD mapped 121 shifts, up to 1.0 Å to either side of the straight path. Its lowest route gave the free path's starts. The plane waves faded out smoothly about a cutoff of 540 eV, with Gaussian smearing of 0.2 eV, and energies are taken to zero width. It was relaxed on 17×17×2 (generalised) k-points, and its energy is on 31×31×4 (generalised). The DFT code's search for lower electronic states ran on each final structure, and included magnetic ones. PBEsol, RPBE and LDA repeated the highest points as single points on r²SCAN's structures, at 330, 330 and 330 eV. The structures were scaled by 0.997 for PBEsol, 1.010 for RPBE and 0.992 for LDA, which brings the pure host to that functional's own volume. There is no spin–orbit coupling, and no vibration or temperature. Neighbours are listed out to 3.26 Å, or to 1.22 times the nearest one's distance if that is more.", "known_errors": "The energy of slip hasn't been checked against measurements. Cells half as long again moved six curves' tops by 0.3% on average. A search on a wider grid, with about four times the points, found no lower unbroken path for any of 20 curves drawn at random.", "geometry_r2SCAN": {"vector_in_the_printed_cells_ang": [-1.369, 2.371, 0.0], "its_length_ang": 2.738, "gap_between_the_atomic_planes_ang": 2.159}, "straight_path": {"highest_energy_mJ_per_m2": {"r2SCAN": 2021, "PBEsol": 2046, "RPBE": 1833, "LDA": 2075}, "agreement": "The methods agree on the sign. They span 242, or 12% of their mean size.", "its_share_of_the_vector": 0.5, "steepest_slope_r2SCAN_GPa": 30.23, "curve_r2SCAN": {"share_of_the_vector": [0.1, 0.2, 0.3, 0.4, 0.5], "energy_mJ_per_m2": [410, 1205, 1748, 1969, 2021], "restoring_stress_GPa": [26.65, 26.47, 13.02, 4.17, 0.0], "expansion_along_the_normal_ang": [0.03, 0.1, 0.18, 0.22, 0.23], "shortest_distance_across_the_plane_ang": ["Os–Os 2.59", "Os–Os 2.58", "Os–Os 2.60", "Os–Os 2.59", "Os–Os 2.59"]}, "at_the_highest_point_r2SCAN": {"on_the_coarser_mesh_mJ_per_m2": 2012, "nearest_inequivalent_atoms": [{"element": "Os", "height_ang": -3.35, "neighbours_ang": "3 Os at 2.642, 3 Os at 2.667, 6 Os at 2.738", "bader_charge_e": 0.03}, {"element": "Os", "height_ang": -1.23, "neighbours_ang": "1 Os at 2.585, 3 Os at 2.642, 6 Os at 2.738, 2 Os at 3.230", "bader_charge_e": -0.02}], "cell_ang": [[2.738, 0.0, 0.0], [1.369, 2.371, 0.0], [-0.685, 1.186, 21.814]], "atoms_ang": ["Os 1.369 0.790 1.042", "Os 2.738 1.581 3.220", "Os 1.369 0.790 5.369", "Os 2.738 1.581 7.485", "Os 0.685 1.976 9.947", "Os 2.054 2.767 12.063", "Os 0.685 1.976 14.212", "Os 2.054 2.767 16.390", "Os 0.685 1.976 18.548", "Os 2.054 2.767 20.698"]}}, "free_path": {"highest_energy_mJ_per_m2": {"r2SCAN": 1359, "PBEsol": 1349, "RPBE": 1221, "LDA": 1375}, "agreement": "The methods agree on the sign. They span 154, or 12% of their mean size.", "its_share_of_the_vector": 0.28, "curve_r2SCAN": {"share_of_the_vector": [0.1, 0.2, 0.28, 0.3, 0.4, 0.5, 0.6, 0.7, 0.8, 0.9], "energy_mJ_per_m2": [404, 1123, 1359, 1339, 1017, 825, 1017, 1339, 1123, 404], "restoring_stress_GPa": [25.75, 20.88, -1.2, -6.43, -12.5, 0.0, 12.5, 6.43, -20.88, -25.75], "expansion_along_the_normal_ang": [0.03, 0.09, 0.13, 0.13, 0.1, 0.08, 0.1, 0.13, 0.09, 0.03], "move_to_the_side_ang": [-0.05, -0.2, -0.48, -0.55, -0.74, -0.79, -0.74, -0.55, -0.2, -0.05], "shortest_distance_across_the_plane_ang": ["Os–Os 2.60", "Os–Os 2.63", "Os–Os 2.72", "Os–Os 2.70", "Os–Os 2.67", "Os–Os 2.75", "Os–Os 2.67", "Os–Os 2.70", "Os–Os 2.63", "Os–Os 2.60"]}, "at_the_highest_point_r2SCAN": {"on_the_coarser_mesh_mJ_per_m2": 1356, "nearest_inequivalent_atoms": [{"element": "Os", "height_ang": -5.45, "neighbours_ang": "3 Os at 2.667, 3 Os at 2.688, 6 Os at 2.738", "bader_charge_e": 0.0}, {"element": "Os", "height_ang": -3.3, "neighbours_ang": "2 Os at 2.645, 3 Os at 2.665, 1 Os at 2.669, 6 Os at 2.738", "bader_charge_e": 0.03}, {"element": "Os", "height_ang": -1.17, "neighbours_ang": "2 Os at 2.645, 1 Os at 2.663, 2 Os at 2.718, 6 Os at 2.738", "bader_charge_e": -0.02}], "cell_ang": [[2.738, 0.0, 0.0], [1.369, 2.371, 0.0], [0.028, 0.902, 21.713]], "atoms_ang": ["Os 1.362 0.786 0.995", "Os 2.729 1.575 3.169", "Os 1.357 0.783 5.317", "Os 2.743 1.584 7.444", "Os 1.377 1.680 9.790", "Os 2.764 2.481 11.917", "Os 1.392 1.689 14.066", "Os 2.759 2.478 16.239", "Os 1.390 1.688 18.399", "Os 2.759 2.478 20.549"]}}, "perfect_crystal_r2SCAN": {"space_group": "P6_3/mmc (194)", "unstrained_cell_to_which_the_indices_refer": {"a_ang": 2.738, "b_ang": 2.738, "c_ang": 4.318, "alpha": 90.0, "beta": 90.0, "gamma": 120.0}, "bulk_modulus_at_fixed_shape_and_sites_GPa": 427, "atoms": [{"element": "Os", "neighbours_ang": "6 Os at 2.676, 6 Os at 2.738", "bader_charge_e": 0.0}]}, "run_times": ["r²SCAN relaxation of the perfect crystal, in the DFT code (2 atoms): 24 s on 8 vCPUs (AMD EPYC).", "a search of paths of slip on the learned potential PET-MAD (6 atoms): 45 s on 16 vCPUs (AMD EPYC).", "r²SCAN single points of the perfect crystal, in the DFT code (10 atoms): 144 s on 8 vCPUs (AMD EPYC 9755).", "r²SCAN relaxations and single points along a slip, in the DFT code, 2 runs (10 atoms): 758 to 2,492 s each on 16 vCPUs (Intel Xeon, Intel Xeon 6975P-C).", "r²SCAN relaxations and single points along a slip, in the DFT code, in which at least one calculation stopped for want of memory, 2 runs (10 atoms): 693 to 7,087 s each on 16 vCPUs (AMD EPYC 9755, Intel Xeon).", "PBEsol search for the perfect crystal's volume, in the DFT code (2 atoms): 12 s on 8 vCPUs (AMD EPYC).", "PBEsol single points on r²SCAN's structures, in the DFT code (10 atoms): 296 s on 16 vCPUs (Intel Xeon 6975P-C).", "RPBE search for the perfect crystal's volume, in the DFT code (2 atoms): 15 s on 8 vCPUs (AMD EPYC).", "RPBE single points on r²SCAN's structures, in the DFT code (10 atoms): 400 s on 16 vCPUs (Intel Xeon).", "LDA search for the perfect crystal's volume, in the DFT code (2 atoms): 12 s on 8 vCPUs (AMD EPYC).", "LDA single points on r²SCAN's structures, in the DFT code (10 atoms): 278 s on 16 vCPUs (Intel Xeon 6975P-C)."]}